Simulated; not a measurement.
{"material": "P-3m1 NiTe₂(0001) on P-3m1 BaMg₂P₂(0001)", "family": "metals on semiconductors and insulators", "design": {"substrate": "BaMg2P2", "film": "NiTe2", "fit": 1}, "method": "One abrupt interface between two stoichiometric slabs in vacuum, at 0 K, with the film strained to the substrate. Indices are on the axes of each space group's standard setting. Each crystal was relaxed beforehand in r²SCAN+rVV10 in VASP. The learned potential PET-MAD ranked its faces and endings, and with D3 chose the arrangement, and but for magnetic metals and some other magnets set the film's thinning and inner displacements and each slab's far face, which DFT holds as they are. r²SCAN+rVV10 in our DFT code (PAW, 480 eV, dipole correction) relaxed up to 6 Å on each side of the interface, and the same atoms of each slab alone, for up to three pairs of endings. The values are those of the pair with the highest work of separation less the cost of its two cuts, which is the potential's less what the bare slabs gain in DFT. Band edges are those of the unstrained bulk crystals in HSE06, plus any spin–orbit shift from r²SCAN in VASP, lined up by the atoms' potentials in each slab's middle, and followed to the interface along any field there.", "check_against_measurements": {"summary": "The barriers were compared with published measurements on 249 pairs, whatever face was measured and with a pair's two barriers related by its measured gap, and were 0.45 eV off for electrons and 0.53 for holes (root mean square), with the largest misses on wide gaps. Their differences between two substrates under one metal beat predicting none, though for electrons only narrowly without the gaps of over 5 eV, but those between two metals on one substrate didn't: they were 0.44 eV off against 0.38, though 70% of those measured at 0.2 eV or more had the right sign. The works were compared with those of 62 pairs, mostly from liquid drops on ceramics or glass and then raised by 28% (the median by which the solid metals' calculated surface energies exceed their liquids' measured surface tensions), and were 0.76 J/m² too high on average, most of all on nitrides, SiC and diamond, and their differences were worse than predicting none (1.04 against 0.54 J/m²). The dipole is unchecked. Where two metals' barriers were calculated to differ by 0.65 eV or more, the measured difference was typically a third of that, so a ranking of metals is the calculation's, and may not hold in real contacts. The 25 electron barriers that were calculated at 0.6 eV or less, with 1.5 eV or more for holes, were 0.5 eV too low on average. About a fifth of the library was added after this comparison: most of its magnets, ordered alloys and semimetals, every crystal of over 24 atoms, and those with Pr, Nd or a noble gas. Eleven electron barriers with those metals, seven of them Cr's, were then 0.77 eV off, or 0.43 without Cr on BN, which was 2.2 eV too low. Three more were stopped unfinished.", "properties": {"electron barrier": {"bar": "missed, with an error in a change of substrate of 0.63 eV, against a bar of 0.40 and 1.31 for predicting no change", "least_change_taken_as_resolved": "0.65 eV"}, "hole barrier": {"bar": "missed, with an error in a change of substrate of 0.80 eV, against a bar of 0.40 and 1.71 for predicting no change", "least_change_taken_as_resolved": "0.8 eV"}}, "failed": {"a barrier's change between two metals on one substrate": "an error of 0.44 eV, against a bar of 0.40 and 0.38 for predicting no change", "work of separation": "an error in a change of 1.04 J/m², against a bar of 0.45 and 0.54 for predicting no change"}}, "known_limit": "Against measurements of liquid metals on crystals with a gap, this method's works of separation did worse than predicting no change. They are those of ideal, clean faces, and can be many times the measured ones, above all on diamond, SiC and nitrides.", "warnings": ["Nothing tests how far the two crystals would react in time, or whether this interface could be grown. Other faces, endings or oxygen contents can give very different values."], "substrate": {"formula": "BaMg2P2", "space_group": "P-3m1", "lattice_lengths_A": [4.35, 4.35, 7.578], "face": "(0001)", "cells_in_the_ending": 1, "outer_planes_before_relaxing": "Mg, P at 0.8 Å, Ba at 2.9 Å", "on_the_relaxed_bare_face": "each element's outermost atom lies at a depth of 0.0 Å for Mg, 0.6 Å for P and 2.7 Å for Ba", "hse06_gap_eV": 1.76, "r2scan_rvv10_gap_without_spin_orbit_coupling_eV": 1.44, "spin_orbit_coupling_included": true, "bare_ionisation_energy_eV": 4.38, "bare_electron_affinity_eV": 2.62}, "film": {"formula": "NiTe2", "space_group": "P-3m1", "lattice_lengths_A": [3.849, 3.849, 5.288], "face": "(0001)", "cells_in_the_ending": 1, "outer_planes_before_relaxing": "Te, Ni at 1.3 Å, Te at 2.6 Å", "on_the_relaxed_bare_face": "each element's outermost atom lies at a depth of 0.0 Å for Te and 1.3 Å for Ni", "note": "The lattice lengths are the unstrained crystal's, and the bare levels the strained film's.", "bare_work_function_eV": 4.69}, "fit": "9 cells of NiTe₂(0001) on 7 of BaMg₂P₂(0001), with [1-210] along [5-4-10], in 114.7 Å² and 186 atoms; the film is strained by −0.3% and −0.3% in the plane and +0.5% along its normal", "values": {"electron_barrier_eV": 1.08, "hole_barrier_eV": 0.67, "work_of_separation_J_per_m2": 0.59, "shortest_distance_across_A": 2.74, "interface_dipole_eV": 0.98}, "standard_errors": {}, "definitions": {"electron_barrier_eV": "The substrate's conduction edge less the Fermi level.", "hole_barrier_eV": "The Fermi level less the substrate's valence edge.", "work_of_separation_J_per_m2": "The energy to part the interface into two relaxed slabs, with the film still strained.", "shortest_distance_across_A": "The shortest distance between an atom of the substrate and one of the film.", "interface_dipole_eV": "How far joining raises the film's levels against the substrate's, from where a common vacuum level puts them."}, "search": ["the learned potential PET-MAD, with D3's dispersion, relaxed 32 placings, and has a work of separation of 0.67 J/m² for this one", "BaMg₂P₂ ends, before relaxing and in one cell of its face, in Mg, P at 0.8 Å, Ba at 2.9 Å", "NiTe₂ ends, before relaxing and in one cell of its face, in Te, Ni at 1.3 Å, Te at 2.6 Å"], "other_endings": [], "bonding": "shortest distance across 2.74 Å (Te–P, the film's atom first); contacts within 1.17 times their covalent radii and 0.7 Å of both atoms' shortest: Te–P 0.9 per nm² at 2.74 Å, Te–Mg 6.1 per nm² at 2.86–3.03 Å", "structure": {"cell_A": [[-2.175, 11.302, 0.0], [-8.7, -7.534, 0.0], [0.0, 0.0, 50.4]], "symbols": "Mg P Ba P Mg Mg P Ba P Mg Mg P Ba P Mg Mg P Ba P Mg Mg P Ba P Mg Mg P Ba P Mg Mg P Ba P Mg Mg P Ba P Mg Mg P Ba P Mg Mg P Ba P Mg Mg P Ba P Mg Mg P Ba P Mg Mg P Ba P Mg Mg P Ba P Mg Mg P Ba P Mg Mg P Ba P Mg Mg P Ba P Mg Mg P Ba P Mg Mg P Ba P Mg Mg P Ba P Mg Mg P Ba P Mg Te Ni Te Te Ni Te Te Ni Te Te Ni Te Te Ni Te Te Ni Te Te Ni Te Te Ni Te Te Ni Te Te Ni Te Te Ni Te Te Ni Te Te Ni Te Te Ni Te Te Ni Te Te Ni Te Te Ni Te Te Ni Te Te Ni Te Te Ni Te Te Ni Te Te Ni Te Te Ni Te Te Ni Te Te Ni Te Te Ni Te Te Ni Te", "substrate_atoms": 105, "positions_from_the_learned_potential_A": [[-4.36, -2.51, 6.85], [-6.53, -1.26, 7.4], [-6.52, -3.76, 9.58], [-4.35, -2.51, 11.66], [-6.52, -1.26, 12.42], [-4.35, -2.51, 14.28], [-6.52, -1.26, 15.04], [-6.52, -3.77, 17.14], [-4.35, -2.51, 19.24], [-6.52, -1.26, 20.0], [-4.35, -2.51, 21.86], [-6.52, -1.26, 22.62], [-6.54, -3.77, 24.75], [-4.35, -2.51, 27.25], [-6.67, -1.16, 27.59], [-6.53, 1.26, 6.85], [-8.7, 2.51, 7.4], [-8.7, 0.0, 9.58], [-6.52, 1.26, 11.66], [-8.7, 2.51, 12.42], [-6.52, 1.26, 14.28], [-8.7, 2.51, 15.04], [-8.7, -0.0, 17.14], [-6.52, 1.26, 19.24], [-8.7, 2.51, 20.0], [-6.52, 1.26, 21.86], [-8.7, 2.51, 22.62], [-8.71, -0.01, 24.7], [-6.53, 1.25, 26.72], [-8.7, 2.51, 27.44], [-2.18, 1.26, 6.85], [-4.35, 2.51, 7.4], [-4.35, 0.0, 9.58], [-2.17, 1.26, 11.66], [-4.35, 2.51, 12.42], [-2.17, 1.26, 14.28], [-4.35, 2.51, 15.04], [-4.35, -0.0, 17.14], [-2.17, 1.26, 19.24], [-4.35, 2.51, 20.0], [-2.17, 1.26, 21.86], [-4.35, 2.51, 22.62], [-4.34, 0.01, 24.75], [-2.18, 1.28, 26.79], [-4.36, 2.49, 27.55], [-4.36, 5.02, 6.85], [-6.53, 6.28, 7.4], [-6.52, 3.77, 9.58], [-4.35, 5.02, 11.66], [-6.52, 6.28, 12.42], [-4.35, 5.02, 14.28], [-6.52, 6.28, 15.04], [-6.52, 3.77, 17.14], [-4.35, 5.02, 19.24], [-6.52, 6.28, 20.0], [-4.35, 5.02, 21.86], [-6.52, 6.28, 22.62], [-6.52, 3.76, 24.71], [-4.33, 5.01, 26.79], [-6.53, 6.1, 27.59], [-8.71, 5.02, 6.85], [-8.7, -5.02, 7.4], [-8.7, -7.53, 9.58], [-8.7, 5.02, 11.66], [-8.7, -5.02, 12.42], [-8.7, 5.02, 14.28], [-8.7, -5.02, 15.04], [0.0, 0.0, 17.14], [-8.7, 5.02, 19.24], [-8.7, -5.02, 20.0], [-8.7, 5.02, 21.86], [-8.7, -5.02, 22.62], [-8.7, -7.52, 24.71], [-8.69, 5.01, 26.73], [-8.68, -5.02, 27.56], [-8.71, -2.51, 6.85], [-2.18, 6.28, 7.4], [-2.17, 3.77, 9.58], [-8.7, -2.51, 11.66], [-2.17, 6.28, 12.42], [-8.7, -2.51, 14.28], [-2.17, 6.28, 15.04], [-2.17, 3.77, 17.14], [-8.7, -2.51, 19.24], [-2.17, 6.28, 20.0], [-8.7, -2.51, 21.86], [-2.17, 6.28, 22.62], [-2.18, 3.77, 24.73], [-8.72, -2.53, 26.79], [-2.18, 6.3, 27.55], [-2.18, 8.79, 6.85], [-2.18, -1.26, 7.4], [-4.35, 7.54, 9.58], [-2.17, 8.79, 11.66], [-2.17, -1.26, 12.42], [-2.17, 8.79, 14.28], [-2.17, -1.26, 15.04], [-4.35, 7.53, 17.14], [-2.17, 8.79, 19.24], [-2.17, -1.26, 20.0], [-2.17, 8.79, 21.86], [-2.17, -1.26, 22.62], [-4.34, 7.52, 24.75], [-2.17, 8.8, 26.73], [-2.01, -1.17, 27.6], [-10.11, 4.2, 43.55], [-2.14, 9.64, 42.22], [-1.41, 0.02, 40.94], [-10.11, 4.21, 38.19], [-2.14, 9.65, 36.88], [-1.41, 0.02, 35.57], [-10.16, 4.19, 32.9], [-2.13, 9.59, 31.57], [-1.37, -0.07, 30.23], [-2.86, 1.69, 43.55], [-3.59, -0.4, 42.22], [-5.04, 1.27, 40.94], [-2.86, 1.69, 38.19], [-3.59, -0.4, 36.88], [-5.04, 1.28, 35.57], [-2.89, 1.71, 32.85], [-3.57, -0.38, 31.49], [-5.0, 1.32, 30.23], [-6.49, 2.95, 43.55], [-7.21, 0.85, 42.22], [-8.66, 2.53, 40.94], [-6.49, 2.95, 38.19], [-7.21, 0.86, 36.88], [-8.66, 2.53, 35.57], [-6.49, 2.99, 32.9], [-7.18, 0.89, 31.57], [-8.67, 2.52, 30.3], [-8.66, -3.33, 43.55], [-0.69, 2.11, 42.22], [-2.14, 3.78, 40.94], [-8.66, -3.33, 38.19], [-0.69, 2.11, 36.88], [-2.14, 3.79, 35.57], [-8.67, -3.37, 32.85], [-0.73, 2.1, 31.54], [-2.15, 3.78, 30.19], [-3.59, 5.46, 43.55], [-4.31, 3.37, 42.22], [-5.76, 5.04, 40.94], [-3.59, 5.46, 38.19], [-4.31, 3.37, 36.88], [-5.76, 5.04, 35.57], [-3.56, 5.47, 32.85], [-4.31, 3.4, 31.54], [-5.87, 5.04, 30.24], [-7.21, 6.71, 43.55], [-7.94, 4.62, 42.22], [-7.21, -5.01, 40.94], [-7.21, 6.72, 38.19], [-7.94, 4.62, 36.88], [-7.21, -5.0, 35.57], [-7.21, 6.75, 32.8], [-8.0, 4.63, 31.57], [-7.27, -4.99, 30.22], [-9.39, 0.44, 43.55], [-1.41, 5.88, 42.22], [-2.86, 7.55, 40.94], [-9.39, 0.44, 38.19], [-1.41, 5.88, 36.88], [-2.86, 7.55, 35.57], [-9.37, 0.41, 32.9], [-1.39, 5.85, 31.54], [-2.86, 7.49, 30.22], [-4.31, 9.23, 43.55], [-5.04, 7.13, 42.22], [-4.31, -2.49, 40.94], [-4.31, 9.23, 38.19], [-5.04, 7.14, 36.88], [-4.31, -2.49, 35.57], [-4.36, 9.21, 32.8], [-5.04, 7.11, 31.5], [-4.32, -2.49, 30.08], [-5.76, -0.82, 43.55], [-6.49, -2.91, 42.22], [-7.94, -1.24, 40.94], [-5.76, -0.82, 38.19], [-6.49, -2.91, 36.88], [-7.94, -1.24, 35.57], [-5.74, -0.85, 32.8], [-6.52, -2.91, 31.49], [-7.89, -1.16, 30.24]], "relaxed_positions_A": [[-4.36, -2.51, 6.85], [-6.53, -1.26, 7.4], [-6.52, -3.76, 9.58], [-4.35, -2.51, 11.66], [-6.52, -1.26, 12.42], [-4.35, -2.51, 14.28], [-6.52, -1.26, 15.04], [-6.52, -3.77, 17.14], [-4.35, -2.51, 19.24], [-6.52, -1.26, 20.0], [-4.35, -2.51, 21.86], [-6.52, -1.26, 22.62], [-6.54, -3.77, 24.73], [-4.35, -2.51, 27.32], [-6.66, -1.16, 27.58], [-6.53, 1.26, 6.85], [-8.7, 2.51, 7.4], [-8.7, 0.0, 9.58], [-6.52, 1.26, 11.66], [-8.7, 2.51, 12.42], [-6.52, 1.26, 14.28], [-8.7, 2.51, 15.04], [-8.7, 0.0, 17.14], [-6.52, 1.26, 19.24], [-8.7, 2.51, 20.0], [-6.52, 1.26, 21.86], [-8.7, 2.51, 22.62], [-8.71, -0.0, 24.69], [-6.52, 1.26, 26.73], [-8.7, 2.51, 27.44], [-2.18, 1.26, 6.85], [-4.35, 2.51, 7.4], [-4.35, 0.0, 9.58], [-2.17, 1.26, 11.66], [-4.35, 2.51, 12.42], [-2.17, 1.26, 14.28], [-4.35, 2.51, 15.04], [-4.35, 0.0, 17.14], [-2.17, 1.26, 19.24], [-4.35, 2.51, 20.0], [-2.17, 1.26, 21.86], [-4.35, 2.51, 22.62], [-4.34, 0.01, 24.73], [-2.17, 1.28, 26.8], [-4.35, 2.5, 27.53], [-4.36, 5.02, 6.85], [-6.53, 6.28, 7.4], [-6.52, 3.77, 9.58], [-4.35, 5.02, 11.66], [-6.52, 6.28, 12.42], [-4.35, 5.02, 14.28], [-6.52, 6.28, 15.04], [-6.52, 3.77, 17.14], [-4.35, 5.02, 19.24], [-6.52, 6.28, 20.0], [-4.35, 5.02, 21.86], [-6.52, 6.28, 22.62], [-6.52, 3.76, 24.69], [-4.33, 5.01, 26.8], [-6.53, 6.11, 27.58], [-8.71, 5.02, 6.85], [-8.7, -5.02, 7.4], [-8.7, -7.53, 9.58], [-8.7, 5.02, 11.66], [-8.7, -5.02, 12.42], [-8.7, 5.02, 14.28], [-8.7, -5.02, 15.04], [0.0, 0.0, 17.14], [-8.7, 5.02, 19.24], [-8.7, -5.02, 20.0], [-8.7, 5.02, 21.86], [-8.7, -5.02, 22.62], [-8.7, -7.53, 24.69], [-8.7, 5.02, 26.74], [-8.69, -5.02, 27.54], [-8.71, -2.51, 6.85], [-2.18, 6.28, 7.4], [-2.17, 3.77, 9.58], [-8.7, -2.51, 11.66], [-2.17, 6.28, 12.42], [-8.7, -2.51, 14.28], [-2.17, 6.28, 15.04], [-2.17, 3.77, 17.14], [-8.7, -2.51, 19.24], [-2.17, 6.28, 20.0], [-8.7, -2.51, 21.86], [-2.17, 6.28, 22.62], [-2.17, 3.77, 24.71], [-8.72, -2.52, 26.8], [-2.18, 6.28, 27.54], [-2.18, 8.79, 6.85], [-2.18, -1.26, 7.4], [-4.35, 7.54, 9.58], [-2.17, 8.79, 11.66], [-2.17, -1.26, 12.42], [-2.17, 8.79, 14.28], [-2.17, -1.26, 15.04], [-4.35, 7.53, 17.14], [-2.17, 8.79, 19.24], [-2.17, -1.26, 20.0], [-2.17, 8.79, 21.86], [-2.17, -1.26, 22.62], [-4.34, 7.52, 24.73], [-2.17, 8.79, 26.75], [-2.02, -1.18, 27.58], [-10.08, 4.29, 43.55], [-2.11, 9.73, 42.22], [-1.38, 0.1, 40.93], [-10.09, 4.29, 38.19], [-2.11, 9.74, 36.88], [-1.39, 0.11, 35.57], [-10.16, 4.19, 32.91], [-2.13, 9.6, 31.58], [-1.39, -0.07, 30.23], [-2.83, 1.78, 43.55], [-3.56, -0.31, 42.22], [-5.01, 1.36, 40.93], [-2.84, 1.78, 38.19], [-3.56, -0.31, 36.88], [-5.01, 1.36, 35.57], [-2.91, 1.7, 32.85], [-3.59, -0.38, 31.49], [-5.03, 1.31, 30.22], [-6.46, 3.03, 43.55], [-7.18, 0.94, 42.22], [-8.63, 2.62, 40.93], [-6.46, 3.04, 38.19], [-7.19, 0.95, 36.88], [-8.64, 2.62, 35.57], [-6.5, 2.98, 32.91], [-7.19, 0.89, 31.59], [-8.67, 2.52, 30.3], [-8.63, -3.24, 43.55], [-0.66, 2.2, 42.22], [-2.11, 3.87, 40.93], [-8.64, -3.24, 38.19], [-0.66, 2.2, 36.88], [-2.11, 3.88, 35.57], [-8.66, -3.37, 32.85], [-0.73, 2.09, 31.55], [-2.15, 3.78, 30.22], [-3.56, 5.55, 43.55], [-4.28, 3.45, 42.22], [-5.73, 5.13, 40.93], [-3.56, 5.55, 38.19], [-4.29, 3.46, 36.88], [-5.74, 5.13, 35.57], [-3.57, 5.48, 32.84], [-4.33, 3.39, 31.55], [-5.86, 5.04, 30.23], [-7.18, 6.8, 43.55], [-7.91, 4.71, 42.22], [-7.18, -4.92, 40.93], [-7.19, 6.81, 38.19], [-7.91, 4.71, 36.88], [-7.19, -4.91, 35.57], [-7.21, 6.74, 32.79], [-7.99, 4.63, 31.58], [-7.28, -5.02, 30.22], [-9.36, 0.52, 43.55], [-1.38, 5.97, 42.22], [-2.83, 7.64, 40.93], [-9.36, 0.53, 38.19], [-1.39, 5.97, 36.88], [-2.84, 7.64, 35.57], [-9.37, 0.41, 32.91], [-1.39, 5.86, 31.56], [-2.84, 7.51, 30.22], [-4.28, 9.31, 43.55], [-5.01, 7.22, 42.22], [-4.28, -2.41, 40.93], [-4.29, 9.32, 38.19], [-5.01, 7.22, 36.88], [-4.29, -2.4, 35.57], [-4.36, 9.21, 32.79], [-5.03, 7.11, 31.48], [-4.32, -2.5, 30.06], [-5.73, -0.73, 43.55], [-6.46, -2.82, 42.22], [-7.91, -1.15, 40.93], [-5.74, -0.73, 38.19], [-6.46, -2.82, 36.88], [-7.91, -1.15, 35.57], [-5.75, -0.86, 32.8], [-6.52, -2.92, 31.49], [-7.9, -1.17, 30.24]], "largest_force_eV_per_A": 0.044}, "run_times": ["structure search with the learned potential PET-MAD and D3 (186 atoms): 220 s on 16 vCPUs (AMD EPYC).", "r²SCAN+rVV10 potentials and edges of a bulk crystal in our DFT code (5 atoms): 4 s on 16 vCPUs (AMD EPYC).", "HSE06 band edges of a bulk crystal in our DFT code (5 atoms): 8 s on 16 vCPUs (AMD EPYC).", "r²SCAN+rVV10 relaxation of a slab in our DFT code, 3 runs (81 to 186 atoms): 71 to 532 s each on 16 vCPUs (AMD EPYC).", "r²SCAN+rVV10 single point of a slab in our DFT code (186 atoms): 686 s on 60 vCPUs (Intel Xeon).", "r²SCAN+rVV10 single point of a slab in our DFT code, 2 runs (81 to 105 atoms): 185 to 406 s each on 16 vCPUs (AMD EPYC, Intel Xeon)."]}